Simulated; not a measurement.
{"series": "Ordered monolayers: R = 11-hydroxyundecyl; bare AlN(10-10); 2.59 molecules per nm²", "what_changes": "the head", "about": "These values are gathered from the members' own records, and the series may have further members that aren't given here. A pair of members is compared in the methods that have both. The methods disagree on it if two put it in opposite orders, each by more than any stated margin, and it's otherwise too close to tell if one is within that margin. Signs are counted likewise. A percentage is null where the mean size is within the margin. Agreement between methods doesn't show that they're right.", "quantities": [{"quantity": "the energy of the equation, per molecule, in eV", "methods_and_checks": ["Plane-wave PAW DFT in VASP 6.6.1, at 0 K with no vibrations. rev-vdW-DF2 relaxed the structures, and r²SCAN+rVV10, optB88-vdW and BEEF-vdW are single points on those. These calculations missed our marks against measured monolayers, as their changes of work function are off by 69 to 87%, mostly too negative, and their energies are unchecked. A second, harder search of 55 random layers found a packing over 0.1 eV lower for 3 of them, by up to 0.3 eV (16%). It moved their changes of work function, which depend strongly on the packing, by about 0.14 eV (12%) on average, and by up to 1.6 eV."], "members": [{"member": "R–COOH → RCOO* + H*", "rev-vdW-DF2": -5.4, "r²SCAN+rVV10": -5.7, "optB88-vdW": -5.9, "BEEF-vdW": -5.04}, {"member": "R–PO(OH)₂ → RPO₃H* + H*", "note": "Protons moved as it relaxed. In each cell the molecules have given 4 to the face, where by the equation they give 2. The values are of the relaxed structure.", "rev-vdW-DF2": -7.34, "r²SCAN+rVV10": -7.8, "optB88-vdW": -7.88, "BEEF-vdW": -6.71}, {"member": "R–SH → RS* + H*", "rev-vdW-DF2": -3.92, "r²SCAN+rVV10": -4.09, "optB88-vdW": -4.32, "BEEF-vdW": -3.56}], "agreement": {"margin": 0.1, "all methods": {"on_each_member's_sign": {"agree": 3, "disagree": 0}, "on_each_pair's_order": {"agree": 3, "disagree": 0}}, "r²SCAN+rVV10 against rev-vdW-DF2": {"on_each_member's_sign": {"agree": 3, "disagree": 0}, "on_each_pair's_order": {"agree": 3, "disagree": 0}, "mean_difference": -0.31, "mean_absolute_difference_as_percent_of_the_mean_size": 5.6, "mean_absolute_difference_in_changes_between_members_as_percent_of_their_mean_size": 8.5}, "optB88-vdW against rev-vdW-DF2": {"on_each_member's_sign": {"agree": 3, "disagree": 0}, "on_each_pair's_order": {"agree": 3, "disagree": 0}, "mean_difference": -0.48, "mean_absolute_difference_as_percent_of_the_mean_size": 8.6, "mean_absolute_difference_in_changes_between_members_as_percent_of_their_mean_size": 4.1}, "BEEF-vdW against rev-vdW-DF2": {"on_each_member's_sign": {"agree": 3, "disagree": 0}, "on_each_pair's_order": {"agree": 3, "disagree": 0}, "mean_difference": 0.45, "mean_absolute_difference_as_percent_of_the_mean_size": 8.1, "mean_absolute_difference_in_changes_between_members_as_percent_of_their_mean_size": 7.9}}}, {"quantity": "the change of work function, in eV", "methods_and_checks": ["Plane-wave PAW DFT in VASP 6.6.1, at 0 K with no vibrations. rev-vdW-DF2 relaxed the structures, and r²SCAN+rVV10, optB88-vdW and BEEF-vdW are single points on those. These calculations missed our marks against measured monolayers, as their changes of work function are off by 69 to 87%, mostly too negative, and their energies are unchecked. A second, harder search of 55 random layers found a packing over 0.1 eV lower for 3 of them, by up to 0.3 eV (16%). It moved their changes of work function, which depend strongly on the packing, by about 0.14 eV (12%) on average, and by up to 1.6 eV."], "members": [{"member": "R–COOH → RCOO* + H*", "rev-vdW-DF2": -1.3, "r²SCAN+rVV10": -1.31, "optB88-vdW": -1.3, "BEEF-vdW": -1.22}, {"member": "R–PO(OH)₂ → RPO₃H* + H*", "note": "Protons moved as it relaxed. In each cell the molecules have given 4 to the face, where by the equation they give 2. The values are of the relaxed structure.", "rev-vdW-DF2": 0.64, "r²SCAN+rVV10": 0.72, "optB88-vdW": 0.66, "BEEF-vdW": 0.81}, {"member": "R–SH → RS* + H*", "rev-vdW-DF2": -0.97, "r²SCAN+rVV10": -0.95, "optB88-vdW": -0.97, "BEEF-vdW": -0.89}], "agreement": {"margin": 0.3, "all methods": {"on_each_member's_sign": {"agree": 3, "disagree": 0}, "on_each_pair's_order": {"agree": 3, "disagree": 0}}, "r²SCAN+rVV10 against rev-vdW-DF2": {"on_each_member's_sign": {"agree": 3, "disagree": 0}, "on_each_pair's_order": {"agree": 3, "disagree": 0}, "mean_difference": 0.03, "mean_absolute_difference_as_percent_of_the_mean_size": 3.8, "mean_absolute_difference_in_changes_between_members_as_percent_of_their_mean_size": 4.6}, "optB88-vdW against rev-vdW-DF2": {"on_each_member's_sign": {"agree": 3, "disagree": 0}, "on_each_pair's_order": {"agree": 3, "disagree": 0}, "mean_difference": 0.00667, "mean_absolute_difference_as_percent_of_the_mean_size": 0.7, "mean_absolute_difference_in_changes_between_members_as_percent_of_their_mean_size": 1.0}, "BEEF-vdW against rev-vdW-DF2": {"on_each_member's_sign": {"agree": 3, "disagree": 0}, "on_each_pair's_order": {"agree": 3, "disagree": 0}, "mean_difference": 0.11, "mean_absolute_difference_as_percent_of_the_mean_size": 11.3, "mean_absolute_difference_in_changes_between_members_as_percent_of_their_mean_size": 4.6}}}]}